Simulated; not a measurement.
{"property": "segregation of a dopant, solute or vacancy to a planar fault", "host": "GaAs", "host_structure": "zinc-blende", "fault": "intrinsic stacking fault on (1 1 1)", "guest": "Sb on a site of Ga, neutral", "series": ["Guests on sites of Ga at the intrinsic stacking fault on (1 1 1) in zinc-blende GaAs"], "definition": "A segregation energy is that of the cell with the guest at a site, less that with it at the reference, 12.7 Å from the fault's middle. A negative one means that the fault binds the guest. The record is for this charge alone, which needn't be the stable one.", "method": "r²SCAN in VASP 6.6.1, with plane waves and PAW, in a fixed periodic cell of 192 sites, in which the faults lie 26 Å apart and the guest 13.9 Å from its images. The learned potential PET-MAD, which knows no charge, relaxed 20 starts, with the guest or its neighbours pushed off each site. r²SCAN relaxed every atom, from each ideal site, and from six pushes of the guest or a neighbour, shaken and without symmetry. It took the PAW files As, Ga and Sb_GW, and our own optimiser moved the atoms. Any Bader charges are critic2's, on VASP's grid, and any moments are within the PAW spheres. The plane waves had a cutoff of 350 eV, with Gaussian smearing of 0.01 eV, and energies are taken to zero width. The k-mesh was 2×2×1, shifted off Γ. Each final structure was run with and without spin, unless it had closed shells and a gap of over 0.4 eV, and the lower state kept. HSE06 and PBEsol repeated the main sites as single points on r²SCAN's structures, at 350 and 350 eV. The structures were scaled by 1.002 for PBEsol, which brings the pure host to that functional's own volume. HSE06 began from r²SCAN's spin, at the one k-point (¼, ¼, ¼) and with a coarser grid for the orbitals, and its energies add r²SCAN's change from those to its own mesh and grid. There is no spin–orbit coupling, and no vibration or temperature. Neighbours are listed out to 3.00 Å, or to 1.22 times the nearest one's distance if that is more. The clean fault's and the perfect crystal's values are from smaller cells, with their own meshes and cutoffs.", "known_errors": "No segregation energy has been checked against a measurement. Wider or longer cells moved ten guests' energies by 0.003 eV (3%) on average, and at most by 0.019. A search with about three times the starts, and harder shakes, changed one of 32 cases drawn at random by over 0.01 eV: an interstitial H, by 0.08. None of those guests had a lone pair. Any checks and tests that are quoted were made in another program, our DFT code, on like cells. On 33 cases in semiconductors, the two programs' segregation energies differed on average by 0.005 eV (2%) in r²SCAN and 0.004 (2%) in HSE06, and at most by 0.04 of 1.5 eV.", "segregation_energy_on_the_site_nearest_the_fault's_middle_eV": {"r2SCAN": -0.264, "HSE06": -0.25, "PBEsol": -0.252}, "agreement": "The methods agree on the sign. They span 0.014, or 5% of their mean size.", "sites": [{"height_ang": 0.41, "segregation_energy_eV": {"r2SCAN": -0.264, "HSE06": -0.25, "PBEsol": -0.252}, "r2SCAN": {"without_the_guest": {"stacking": "hexagonal", "neighbours_ang": "3 As at 2.459, 1 As at 2.467"}, "neighbours_ang": "3 As at 2.751, 1 As at 2.755", "move_off_the_site_ang": 0.05, "bader_charge_e": 0.6, "gap_on_a_mesh_that_misses_the_band_edges_eV": 0.74}}, {"height_ang": -2.88, "segregation_energy_eV": {"r2SCAN": -0.055, "HSE06": -0.053, "PBEsol": -0.051}, "r2SCAN": {"without_the_guest": {"stacking": "hexagonal", "neighbours_ang": "3 As at 2.458, 1 As at 2.467"}, "neighbours_ang": "3 As at 2.739, 1 As at 2.768", "move_off_the_site_ang": 0.01, "bader_charge_e": 0.6, "gap_on_a_mesh_that_misses_the_band_edges_eV": 0.62}}, {"height_ang": 3.7, "segregation_energy_eV": {"r2SCAN": -0.178}, "r2SCAN": {"without_the_guest": {"stacking": "cubic", "neighbours_ang": "4 As at 2.457"}, "neighbours_ang": "1 As at 2.733, 2 As at 2.752, 1 As at 2.759", "move_off_the_site_ang": 0.07, "bader_charge_e": 0.6, "gap_on_a_mesh_that_misses_the_band_edges_eV": 0.72}}, {"height_ang": 10.25, "segregation_energy_eV": {"r2SCAN": -0.009}, "r2SCAN": {"without_the_guest": {"stacking": "cubic", "neighbours_ang": "4 As at 2.456"}, "neighbours_ang": "3 As at 2.738, 1 As at 2.762", "move_off_the_site_ang": 0.03, "bader_charge_e": 0.6, "gap_on_a_mesh_that_misses_the_band_edges_eV": 0.63}}, {"height_ang": -12.71, "role": "the reference", "stands_at_eV": 0.0, "r2SCAN": {"without_the_guest": {"stacking": "cubic", "neighbours_ang": "4 As at 2.456"}, "neighbours_ang": "3 As at 2.737, 1 As at 2.768", "move_off_the_site_ang": 0.04, "bader_charge_e": 0.6, "gap_on_a_mesh_that_misses_the_band_edges_eV": 0.62}}], "change_in_the_fault's_energy_for_each_percent_of_those_sites_mJ_per_m2": {"about": "It's an estimate for dilute guests spread at random, with no segregation. One part sums the energies on the 3 atomic planes of Ga nearest the fault, and is uncertain by about 0.3, from the reference alone. The other is from the fault's own stress, as each per cent changes the lattice by +0.154%, taken as alike along all axes.", "r2SCAN": -4.7, "its_parts": {"from_the_sites": -5.7, "from_the_lattice": 1.0}}, "relaxation_volume_at_the_reference_from_the_cell's_pressure_r2SCAN_ang3": 21.1, "clean_fault_r2SCAN": {"energy_mJ_per_m2": 51.6, "expansion_along_the_normal_ang": 0.034, "volume_for_each_site_ang3": 22.84}, "perfect_crystal_r2SCAN": {"space_group": "F-43m (216)", "unstrained_cell_to_which_the_indices_refer": {"a_ang": 5.672, "b_ang": 5.672, "c_ang": 5.672, "alpha": 90.0, "beta": 90.0, "gamma": 90.0}, "bulk_modulus_at_fixed_shape_and_sites_GPa": 74, "unstrained_gap_on_its_own_denser_mesh_eV": 0.98}, "structures_r2SCAN": {"about": "The atoms are those nearest the guest, in Å from it, with z along the fault's normal.", "cell_ang": [[12.032, -6.947, 0.0], [0.0, 13.893, 0.0], [0.0, 0.0, 26.231]], "at_a_height_of_0.41_ang": ["Sb 0.000 0.000 0.000", "As -2.262 -1.298 -0.872", "As -0.009 2.608 -0.872", "As -0.007 0.004 2.753", "As 2.261 -1.309 -0.877", "As -0.005 0.001 -4.020", "Ga 2.048 -1.185 -3.303", "Ga -0.007 2.371 -3.301", "Ga -2.057 -1.182 -3.301", "Ga 4.081 0.003 0.056", "Ga 2.037 3.538 0.056", "Ga 2.036 -3.540 0.056", "Ga -2.047 -3.534 0.057", "Ga -4.091 0.004 0.058", "Ga -2.053 3.540 0.057", "Ga 2.036 -1.175 3.379", "Ga -0.005 2.360 3.380", "Ga -2.047 -1.176 3.382"], "at_the_reference": ["Sb 0.000 0.000 0.000", "As -2.218 1.277 -0.963", "As -0.008 -2.561 -0.967", "As 2.216 1.285 -0.970", "As -0.008 0.002 2.768", "Ga 4.064 0.000 -0.038", "Ga 2.030 -3.522 -0.037", "Ga 2.041 -1.180 3.313", "Ga 2.028 3.527 -0.037", "Ga -0.006 2.366 3.314", "Ga -2.037 3.525 -0.036", "Ga -2.043 -3.523 -0.036", "Ga -4.074 -0.002 -0.036", "Ga -2.054 -1.181 3.315", "Ga 2.033 1.177 -3.393", "Ga -0.006 -2.353 -3.391", "Ga -2.041 1.175 -3.389"]}, "run_times": ["r²SCAN relaxation of the perfect crystal, in VASP (2 atoms): 119 s on 16 vCPUs (AMD EPYC).", "r²SCAN relaxation of a fault, with single points of it and of the perfect crystal, in VASP (16 atoms): 490 s on 32 vCPUs (AMD EPYC).", "a search of a guest's sites and forms on the learned potential PET-MAD (192 atoms): 72 s on 16 vCPUs (Intel Xeon).", "r²SCAN runs of the wide cell without a guest, in VASP, 2 runs (192 atoms): 559 to 1,644 s each on 32 vCPUs (AMD EPYC).", "r²SCAN relaxation and single point of a guest at one site, in VASP, 35 runs (192 atoms): 1,777 to 7,549 s each on 32 vCPUs (AMD EPYC, Intel Xeon).", "HSE06 single points on r²SCAN's structures, in VASP, 3 runs (192 atoms): 3,581 to 7,220 s each on 32 vCPUs (AMD EPYC).", "PBEsol search for the perfect crystal's volume, in VASP (2 atoms): 22 s on 16 vCPUs (Intel Xeon).", "PBEsol single points on r²SCAN's structures, in VASP, 3 runs (192 atoms): 208 to 398 s each on 32 vCPUs (AMD EPYC, Intel Xeon)."]}